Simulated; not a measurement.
{"material": "Fd-3m YNi₂(110) on F-43m InP(110)", "family": "metals on semiconductors and insulators", "design": {"substrate": "InP", "film": "YNi2", "fit": 1}, "method": "One abrupt interface between two stoichiometric slabs in vacuum, at 0 K, with the film strained to the substrate. Indices are on the axes of each space group's standard setting. Each crystal was relaxed beforehand in r²SCAN+rVV10 in VASP. The learned potential PET-MAD ranked its faces and endings, and with D3 chose the arrangement, and but for magnetic metals and some other magnets set the film's thinning and inner displacements and each slab's far face, which DFT holds as they are. r²SCAN+rVV10 in our DFT code (PAW, 480 eV, dipole correction) relaxed up to 6 Å on each side of the interface, and the same atoms of each slab alone, for up to three pairs of endings. The values are those of the pair with the highest work of separation less the cost of its two cuts, which is the potential's less what the bare slabs gain in DFT. Band edges are those of the unstrained bulk crystals in HSE06, plus any spin–orbit shift from r²SCAN in VASP, lined up by the atoms' potentials in each slab's middle, and followed to the interface along any field there.", "check_against_measurements": {"summary": "The barriers were compared with published measurements on 249 pairs, whatever face was measured and with a pair's two barriers related by its measured gap, and were 0.45 eV off for electrons and 0.53 for holes (root mean square), with the largest misses on wide gaps. Their differences between two substrates under one metal beat predicting none, though for electrons only narrowly without the gaps of over 5 eV, but those between two metals on one substrate didn't: they were 0.44 eV off against 0.38, though 70% of those measured at 0.2 eV or more had the right sign. The works were compared with those of 62 pairs, mostly from liquid drops on ceramics or glass and then raised by 28% (the median by which the solid metals' calculated surface energies exceed their liquids' measured surface tensions), and were 0.76 J/m² too high on average, most of all on nitrides, SiC and diamond, and their differences were worse than predicting none (1.04 against 0.54 J/m²). The dipole is unchecked. Where two metals' barriers were calculated to differ by 0.65 eV or more, the measured difference was typically a third of that, so a ranking of metals is the calculation's, and may not hold in real contacts. The 25 electron barriers that were calculated at 0.6 eV or less, with 1.5 eV or more for holes, were 0.5 eV too low on average. About a fifth of the library was added after this comparison: most of its magnets, ordered alloys and semimetals, every crystal of over 24 atoms, and those with Pr, Nd or a noble gas. Eleven electron barriers with those metals, seven of them Cr's, were then 0.77 eV off, or 0.43 without Cr on BN, which was 2.2 eV too low. Three more were stopped unfinished.", "properties": {"electron barrier": {"bar": "missed, with an error in a change of substrate of 0.63 eV, against a bar of 0.40 and 1.31 for predicting no change", "least_change_taken_as_resolved": "0.65 eV"}, "hole barrier": {"bar": "missed, with an error in a change of substrate of 0.80 eV, against a bar of 0.40 and 1.71 for predicting no change", "least_change_taken_as_resolved": "0.8 eV"}}, "failed": {"a barrier's change between two metals on one substrate": "an error of 0.44 eV, against a bar of 0.40 and 0.38 for predicting no change", "work of separation": "an error in a change of 1.04 J/m², against a bar of 0.45 and 0.54 for predicting no change"}}, "known_limit": "Against measurements of liquid metals on crystals with a gap, this method's works of separation did worse than predicting no change. They are those of ideal, clean faces, and can be many times the measured ones, above all on diamond, SiC and nitrides. Our DFT code often warns that a k-mesh, which is shifted off Γ, lacks the crystal's symmetry. For 107 bulk crystals with that warning, the HSE06 gaps were within 0.1 eV of VASP's. Its effect on the slabs is untested.", "warnings": ["Nothing tests how far the two crystals would react in time, or whether this interface could be grown. Other faces, endings or oxygen contents can give very different values."], "caution": "Some of these results are doubtful; see the notes after them.", "substrate": {"formula": "InP", "space_group": "F-43m", "lattice_lengths_A": [5.886, 5.886, 5.886], "face": "(110)", "cells_in_the_ending": 1, "outer_planes_before_relaxing": "InP, InP at 2.1 Å", "on_the_relaxed_bare_face": "each element's outermost atom lies at a depth of 0.0 Å for P and 0.7 Å for In", "hse06_gap_eV": 1.38, "r2scan_rvv10_gap_without_spin_orbit_coupling_eV": 1.06, "spin_orbit_coupling_included": true, "bare_ionisation_energy_eV": 5.61, "bare_electron_affinity_eV": 4.23}, "film": {"formula": "YNi2", "space_group": "Fd-3m", "lattice_lengths_A": [7.101, 7.101, 7.101], "face": "(110)", "cells_in_the_ending": 1, "outer_planes_before_relaxing": "Y₂Ni₂, Ni₂ at 1.3 Å, Y₂Ni₂ at 2.5 Å", "on_the_relaxed_bare_face": "each element's outermost atom lies at a depth of 0.0 Å for Y and 0.4 Å for Ni", "note": "The lattice lengths are the unstrained crystal's, and the bare levels the strained film's.", "bare_work_function_eV": 3.28}, "fit": "2 cells of YNi₂(110) on 3 of InP(110), with [001] along [1-1-2], in 73.5 Å² and 126 atoms; the film is strained by +1.5% and +1.5% in the plane and −1.0% along its normal", "values": {"electron_barrier_eV": 0.47, "hole_barrier_eV": 0.91, "work_of_separation_J_per_m2": 3.16, "shortest_distance_across_A": 2.14, "interface_dipole_eV": -1.42}, "standard_errors": {}, "definitions": {"electron_barrier_eV": "The substrate's conduction edge less the Fermi level.", "hole_barrier_eV": "The Fermi level less the substrate's valence edge.", "work_of_separation_J_per_m2": "The energy to part the interface into two relaxed slabs, with the film still strained.", "shortest_distance_across_A": "The shortest distance between an atom of the substrate and one of the film.", "interface_dipole_eV": "How far joining raises the film's levels against the substrate's, from where a common vacuum level puts them."}, "search": ["the learned potential PET-MAD, with D3's dispersion, relaxed 32 placings of 3 pairs of endings, and has a work of separation of 2.81 J/m² for this one", "InP ends, before relaxing and in one cell of its face, in InP, InP at 2.1 Å", "YNi₂ ends, before relaxing and in one cell of its face, in Y₂Ni₂, Ni₂ at 1.3 Å, Y₂Ni₂ at 2.5 Å"], "other_endings": ["in the same DFT with YNi₂ ending in Ni, Y₂Ni₂ at 1.3 Å, Ni₂ at 2.5 Å (the cut goes through a plane of Ni₂, and leaves it partly filled, with Ni), which ranks 0.61 J/m² behind: electron barrier 0.31 eV, hole barrier 1.07 eV, dipole −1.29 eV and work of separation 2.51 J/m², with a bare work function of 3.24 eV for YNi₂ and Ni–P nearest across (its joined cell's furthest atom, of Y, moved 2.26 Å; less sure, for a rearranged joined cell, a rearranged bare slab and the start of a reaction or of mixing)", "in the same DFT with YNi₂ ending in Ni₂, Y₂Ni₂ at 1.3 Å, Ni₂ at 2.5 Å, which ranks 0.64 J/m² behind: electron barrier 0.45 eV, hole barrier 0.93 eV, dipole −0.64 eV and work of separation 2.50 J/m², with a bare work function of 4.04 eV for YNi₂ and Ni–P nearest across (its joined cell's furthest atom, of Y, moved 2.30 Å; less sure, for a rearranged joined cell and the start of a reaction or of mixing)"], "bonding": "shortest distance across 2.14 Å (Ni–P, the film's atom first); contacts within 1.17 times their covalent radii and 0.7 Å of both atoms' shortest: Ni–P 12.2 per nm² at 2.14–2.41 Å, Ni–In 6.8 per nm² at 2.67–3.01 Å, Y–P 9.5 per nm² at 2.78–2.87 Å, Y–In 9.5 per nm² at 3.17–3.43 Å", "structure": {"cell_A": [[4.162, 5.886, 0.0], [-8.324, 5.886, 0.0], [0.0, 0.0, 48.0]], "symbols": "In P In P In P In P In P In P In P In P In P In P In P In P In P In P In P In P In P In P In P In P In P In P In P In P In P In P In P In P In P In P In P In P In P Ni Ni Y Y Ni Ni Ni Ni Y Y Ni Ni Ni Ni Y Y Ni Ni Ni Ni Y Y Ni Ni Ni Ni Y Y Ni Ni Ni Ni Y Y Ni Ni Ni Ni Y Y Ni Ni Ni Ni Y Y Ni Ni Ni Ni Y Y Ni Ni Ni Ni Y Y Ni Ni", "substrate_atoms": 66, "positions_from_the_learned_potential_A": [[-4.16, 5.47, 7.65], [-2.08, 10.12, 6.99], [-2.08, 8.82, 9.21], [-4.16, 7.35, 9.31], [-4.16, 5.87, 11.41], [-2.08, 10.27, 11.35], [-2.08, 8.83, 13.45], [-4.16, 7.36, 13.45], [-4.16, 5.89, 15.53], [-2.08, 10.3, 15.53], [-2.08, 8.83, 17.61], [-4.16, 7.36, 17.61], [-4.16, 5.89, 19.69], [-2.08, 10.3, 19.69], [-2.08, 8.83, 21.78], [-4.16, 7.36, 21.78], [-4.16, 5.85, 23.81], [-2.07, 10.2, 23.9], [-2.16, 8.79, 26.2], [-4.28, 7.31, 25.9], [-5.92, 5.64, 27.05], [-1.79, 7.82, 29.34], [-4.16, 11.35, 7.65], [2.08, 4.23, 6.99], [-6.24, 8.82, 9.21], [0.0, 1.47, 9.31], [-4.16, 11.75, 11.41], [2.08, 4.38, 11.35], [2.08, 2.94, 13.45], [0.0, 1.47, 13.45], [0.0, 0.0, 15.53], [2.08, 4.41, 15.53], [2.08, 2.94, 17.61], [0.0, 1.47, 17.61], [0.0, 0.0, 19.69], [2.08, 4.41, 19.69], [2.08, 2.94, 21.78], [0.0, 1.47, 21.78], [-8.25, 5.85, 23.79], [2.08, 4.5, 23.8], [2.18, 3.2, 25.95], [0.24, 1.39, 25.92], [2.4, 4.84, 28.38], [-5.73, 6.67, 29.41], [-0.0, 5.47, 7.65], [-2.08, 4.23, 6.99], [-2.08, 2.93, 9.21], [0.0, 7.35, 9.31], [0.0, 5.87, 11.41], [-2.08, 4.38, 11.35], [-2.08, 2.94, 13.45], [-0.0, 7.36, 13.45], [0.0, 5.89, 15.53], [-2.08, 4.41, 15.53], [-2.08, 2.94, 17.61], [-0.0, 7.36, 17.61], [0.0, 5.89, 19.69], [-2.08, 4.41, 19.69], [-2.08, 2.94, 21.78], [-0.0, 7.36, 21.78], [-0.04, 5.88, 23.83], [-2.08, 4.34, 23.97], [-2.01, 2.85, 26.12], [-0.06, 7.33, 25.94], [-0.35, 5.72, 27.87], [-1.91, 3.66, 28.96], [2.38, 4.86, 41.01], [-5.88, 6.42, 41.01], [-0.11, 1.34, 40.34], [-3.39, 9.95, 40.34], [-5.91, 8.58, 39.86], [0.33, 4.17, 39.86], [-5.95, 6.33, 38.74], [2.44, 4.96, 38.74], [-4.34, 8.6, 37.58], [0.85, 2.69, 37.58], [2.42, 7.11, 37.63], [-3.83, 11.53, 37.64], [2.42, 4.92, 36.32], [-5.92, 6.37, 36.32], [-0.2, 1.21, 35.12], [-3.3, 10.07, 35.12], [-5.91, 8.58, 35.12], [0.33, 4.17, 35.12], [-5.92, 6.38, 33.91], [2.38, 4.87, 33.88], [-4.4, 8.59, 32.66], [0.66, 2.44, 32.26], [2.36, 7.07, 32.68], [-3.86, 11.44, 32.68], [2.39, 4.87, 31.45], [-5.88, 6.27, 31.53], [0.27, 2.05, 28.49], [-3.43, 10.3, 30.07], [-5.88, 8.71, 30.19], [0.28, 4.28, 30.16], [-1.78, 7.81, 41.01], [-1.72, 3.48, 41.01], [-4.27, 4.28, 40.34], [0.78, 7.0, 40.34], [-1.75, 5.64, 39.86], [-3.83, 7.11, 39.86], [-1.78, 3.38, 38.74], [-1.72, 7.9, 38.74], [-0.18, 5.65, 37.58], [-3.31, 5.63, 37.58], [-1.75, 10.06, 37.63], [0.33, 8.58, 37.64], [-1.74, 7.86, 36.32], [-1.76, 3.43, 36.32], [-4.36, 4.16, 35.12], [0.86, 7.12, 35.12], [-1.74, 5.64, 35.12], [-3.83, 7.11, 35.12], [-1.73, 3.43, 33.86], [-1.73, 7.85, 33.91], [-0.17, 5.58, 32.64], [-3.28, 5.67, 32.65], [-1.75, 10.03, 32.66], [-3.82, 2.72, 32.63], [-1.69, 7.9, 31.5], [-1.82, 3.51, 31.36], [-4.35, 4.24, 30.03], [1.23, 7.13, 30.2], [-1.73, 5.72, 30.14], [-3.77, 7.23, 30.23]], "relaxed_positions_A": [[-4.16, 5.47, 7.65], [-2.08, 10.12, 6.99], [-2.08, 8.82, 9.21], [-4.16, 7.35, 9.31], [-4.16, 5.87, 11.41], [-2.08, 10.27, 11.35], [-2.08, 8.83, 13.45], [-4.16, 7.36, 13.45], [-4.16, 5.89, 15.53], [-2.08, 10.3, 15.53], [-2.08, 8.83, 17.61], [-4.16, 7.36, 17.61], [-4.16, 5.89, 19.69], [-2.08, 10.3, 19.69], [-2.08, 8.83, 21.78], [-4.16, 7.36, 21.78], [-4.09, 5.91, 23.88], [-2.01, 10.3, 23.81], [-2.04, 8.84, 25.93], [-4.03, 7.23, 26.05], [-7.45, 5.16, 27.33], [-2.07, 7.79, 29.41], [-4.16, 11.35, 7.65], [2.08, 4.23, 6.99], [-6.24, 8.82, 9.21], [0.0, 1.47, 9.31], [-4.16, 11.75, 11.41], [2.08, 4.38, 11.35], [2.08, 2.94, 13.45], [0.0, 1.47, 13.45], [0.0, 0.0, 15.53], [2.08, 4.41, 15.53], [2.08, 2.94, 17.61], [0.0, 1.47, 17.61], [0.0, 0.0, 19.69], [2.08, 4.41, 19.69], [2.08, 2.94, 21.78], [0.0, 1.47, 21.78], [-8.27, 5.85, 23.81], [2.13, 4.4, 23.94], [2.32, 3.04, 26.17], [0.2, 1.45, 25.94], [2.27, 4.75, 28.69], [-5.96, 6.51, 29.48], [-0.0, 5.47, 7.65], [-2.08, 4.23, 6.99], [-2.08, 2.93, 9.21], [0.0, 7.35, 9.31], [0.0, 5.87, 11.41], [-2.08, 4.38, 11.35], [-2.08, 2.94, 13.45], [0.0, 7.36, 13.45], [0.0, 5.89, 15.53], [-2.08, 4.41, 15.53], [-2.08, 2.94, 17.61], [0.0, 7.36, 17.61], [0.0, 5.89, 19.69], [-2.08, 4.41, 19.69], [-2.08, 2.94, 21.78], [0.0, 7.36, 21.78], [0.1, 5.99, 23.93], [-1.98, 4.45, 23.82], [-1.84, 3.19, 26.05], [0.16, 7.51, 26.08], [-0.46, 5.46, 27.67], [-2.1, 3.65, 29.65], [2.22, 4.73, 41.16], [-6.04, 6.28, 41.16], [-0.27, 1.2, 40.49], [-3.55, 9.81, 40.49], [-6.07, 8.45, 40.01], [0.17, 4.03, 40.01], [-6.11, 6.19, 38.89], [2.28, 4.82, 38.89], [-4.5, 8.46, 37.73], [0.69, 2.55, 37.73], [2.25, 6.98, 37.78], [-3.99, 11.39, 37.79], [2.26, 4.78, 36.47], [-6.08, 6.23, 36.47], [-0.36, 1.08, 35.27], [-3.46, 9.93, 35.27], [-6.07, 8.45, 35.27], [0.17, 4.03, 35.27], [-6.09, 6.21, 34.05], [2.21, 4.71, 34.01], [-4.49, 8.28, 32.85], [0.59, 2.4, 32.54], [2.18, 6.89, 32.85], [-4.05, 11.31, 32.85], [2.21, 4.77, 31.61], [-6.14, 6.26, 31.64], [0.04, 2.09, 28.67], [-3.38, 10.12, 30.37], [-6.08, 8.56, 30.36], [0.13, 4.2, 30.35], [-1.94, 7.67, 41.16], [-1.88, 3.34, 41.16], [-4.44, 4.14, 40.49], [0.61, 6.87, 40.49], [-1.91, 5.5, 40.01], [-3.99, 6.98, 40.01], [-1.95, 3.25, 38.89], [-1.88, 7.76, 38.89], [-0.34, 5.51, 37.73], [-3.48, 5.49, 37.73], [-1.91, 9.92, 37.78], [0.17, 8.45, 37.79], [-1.9, 7.72, 36.47], [-1.92, 3.29, 36.47], [-4.52, 4.02, 35.27], [0.7, 6.98, 35.27], [-1.91, 5.5, 35.27], [-3.99, 6.97, 35.27], [-1.91, 3.26, 34.08], [-1.94, 7.67, 34.06], [-0.51, 5.47, 32.82], [-3.78, 5.03, 32.01], [-2.0, 9.87, 32.88], [-4.01, 2.44, 32.89], [-1.88, 7.79, 31.62], [-1.86, 3.15, 31.72], [-3.86, 5.32, 28.06], [0.72, 7.18, 30.29], [-1.77, 5.76, 30.05], [-4.0, 7.2, 30.26]], "largest_force_eV_per_A": 0.038}, "notes_on_the_results": {"warnings": ["The joined cell has rearranged, moving an atom of P in InP by 4.1 Å and an atom of Y in YNi₂ by 2.7 Å, and another search could end elsewhere.", "The crystals have begun to react or mix, and the values include that. These atoms have lost at least half of their shortest bonds to their own crystal, and are bonded to the other: 3 P of InP (from In to Ni), 1 In of InP (from P to Ni) and 2 Y of YNi₂ (from Ni to P)."]}, "run_times": ["structure search with the learned potential PET-MAD and D3 (126 atoms): 345 s on 16 vCPUs (AMD EPYC).", "r²SCAN+rVV10 potentials and edges of a bulk crystal in our DFT code (2 atoms): 13 s on 16 vCPUs (Intel Xeon).", "HSE06 band edges of a bulk crystal in our DFT code (2 atoms): 19 s on 16 vCPUs (Intel Xeon).", "r²SCAN+rVV10 relaxation of a slab in our DFT code, 7 runs (60 to 126 atoms): 31 to 720 s each on 16 vCPUs (AMD EPYC, Intel Xeon).", "r²SCAN+rVV10 single point of a slab in our DFT code, 3 runs (126 atoms): 359 to 428 s each on 60 vCPUs (Intel Xeon).", "r²SCAN+rVV10 single point of a slab in our DFT code, 4 runs (60 to 66 atoms): 72 to 103 s each on 16 vCPUs (AMD EPYC, Intel Xeon)."]}